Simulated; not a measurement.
{"series": "Wet etching by F⁻, with 3 further water molecules: Si–OH, with H or GeH₃ on the centre", "what_changes": "the number of GeH₃ groups on the centre", "about": "These values are gathered from the members' own records, and the series may have further members that aren't given here. A pair of members is compared in the methods that have both. The methods disagree on it if two put it in opposite orders, each by more than any stated margin, and it's otherwise too close to tell if one is within that margin. Signs are counted likewise. A percentage is null where the mean size is within the margin. Agreement between methods doesn't show that they're right.", "quantities": [{"quantity": "the free-energy barrier at 25 °C, in kJ/mol, as the largest rise from the separate reactants, their complex or an intermediate", "methods_and_checks": ["Each cluster is a free molecule, whose name gives the bond that breaks after a dash, or as atoms 1 and 2 of its SMILES, and one step's rate isn't a film's etch rate. The functionals' values are def2-TZVPD single points by PySCF 2.15.1, in SMD water unless another continuum is named, on B3LYP-D4's structures, which a learned potential proposed, and with B3LYP-D4's vibrations. Any CCSD(T) is Psi4 1.11's DLPNO, with MP2's correction to the basis limit and ωB97M-V's solvation. The separate reactants are the cluster alone, and the etchant with its waters, each at 1 mol/L but for water, which is pure. Every method's barrier is along the path whose top is the lowest found by ωB97M-V, though it may start from a minimum beside that path, and every method's highest free energy is on that same path, which needn't be the lowest by the other methods. These calculations missed their check against measurements. ωB97M-V's barriers are 13 kJ/mol (17%) off on average for molecules in water, and order 49 of 53 clearly different pairs rightly, but its differences are about as far off as the measured ones are large. Against films' etch rates it's 27 kJ/mol (30%) off for Si, Ge and their compounds, and 44 (54%) too low for metals' oxides. It orders only 24 of 35 clear pairs of films rightly, and wrongly makes nitride faster than silica in dilute HF, and Ge slower than Si in H₂O₂."], "members": [{"member": "SiH₃–OH", "note": "Associative. Its record lists a doubt.", "ωB97M-V": 82.6, "PBE0-D3(BJ)": 80.3, "r²SCAN-D4": 76.8, "LC-ωPBE-D3(BJ)": 87.5, "CCSD(T)": 82.6, "ωB97M-V in C-PCM": 86.2}, {"member": "SiH₂(GeH₃)–OH", "note": "Associative. Its record lists a doubt.", "ωB97M-V": 82.8, "PBE0-D3(BJ)": 82.0, "r²SCAN-D4": 78.5, "LC-ωPBE-D3(BJ)": 87.2, "CCSD(T)": 84.7, "ωB97M-V in C-PCM": 90.3}, {"member": "SiH(GeH₃)₂–OH", "note": "Associative. Its record lists a doubt.", "ωB97M-V": 88.6, "PBE0-D3(BJ)": 90.3, "r²SCAN-D4": 82.9, "LC-ωPBE-D3(BJ)": 96.1, "ωB97M-V in C-PCM": 85.2}, {"member": "Si(GeH₃)₃–OH", "note": "Associative.", "ωB97M-V": 85.8, "PBE0-D3(BJ)": 88.2, "r²SCAN-D4": 78.5, "LC-ωPBE-D3(BJ)": 93.7, "ωB97M-V in C-PCM": 81.1}], "agreement": {"margin": 4.0, "all methods": {"on_each_member's_sign": {"agree": 4, "disagree": 0}, "on_each_pair's_order": {"agree": 0, "disagree": 3, "too_close_to_tell": 3}}, "PBE0-D3(BJ) against ωB97M-V": {"on_each_member's_sign": {"agree": 4, "disagree": 0}, "on_each_pair's_order": {"agree": 2, "disagree": 0, "too_close_to_tell": 4}, "mean_difference": 0.25, "mean_absolute_difference_as_percent_of_the_mean_size": 2.1, "mean_absolute_difference_in_changes_between_members_as_percent_of_their_mean_size": null}, "r²SCAN-D4 against ωB97M-V": {"on_each_member's_sign": {"agree": 4, "disagree": 0}, "on_each_pair's_order": {"agree": 2, "disagree": 0, "too_close_to_tell": 4}, "mean_difference": -5.77, "mean_absolute_difference_as_percent_of_the_mean_size": 6.8, "mean_absolute_difference_in_changes_between_members_as_percent_of_their_mean_size": null}, "LC-ωPBE-D3(BJ) against ωB97M-V": {"on_each_member's_sign": {"agree": 4, "disagree": 0}, "on_each_pair's_order": {"agree": 2, "disagree": 0, "too_close_to_tell": 4}, "mean_difference": 6.18, "mean_absolute_difference_as_percent_of_the_mean_size": 7.3, "mean_absolute_difference_in_changes_between_members_as_percent_of_their_mean_size": null}, "ωB97M-V in C-PCM against ωB97M-V": {"on_each_member's_sign": {"agree": 4, "disagree": 0}, "on_each_pair's_order": {"agree": 0, "disagree": 1, "too_close_to_tell": 5}, "mean_difference": 0.75, "mean_absolute_difference_as_percent_of_the_mean_size": 5.7, "mean_absolute_difference_in_changes_between_members_as_percent_of_their_mean_size": null}, "CCSD(T) against ωB97M-V": {"on_each_member's_sign": {"agree": 2, "disagree": 0}, "on_each_pair's_order": {"agree": 0, "disagree": 0, "too_close_to_tell": 1}, "mean_difference": 0.95, "mean_absolute_difference_as_percent_of_the_mean_size": 1.1, "mean_absolute_difference_in_changes_between_members_as_percent_of_their_mean_size": null}}}, {"quantity": "the path's highest free energy above the separate reactants at 25 °C, in kJ/mol", "methods_and_checks": ["Each cluster is a free molecule, whose name gives the bond that breaks after a dash, or as atoms 1 and 2 of its SMILES, and one step's rate isn't a film's etch rate. The functionals' values are def2-TZVPD single points by PySCF 2.15.1, in SMD water unless another continuum is named, on B3LYP-D4's structures, which a learned potential proposed, and with B3LYP-D4's vibrations. Any CCSD(T) is Psi4 1.11's DLPNO, with MP2's correction to the basis limit and ωB97M-V's solvation. The separate reactants are the cluster alone, and the etchant with its waters, each at 1 mol/L but for water, which is pure. Every method's barrier is along the path whose top is the lowest found by ωB97M-V, though it may start from a minimum beside that path, and every method's highest free energy is on that same path, which needn't be the lowest by the other methods. These calculations missed their check against measurements. ωB97M-V's barriers are 13 kJ/mol (17%) off on average for molecules in water, and order 49 of 53 clearly different pairs rightly, but its differences are about as far off as the measured ones are large. Against films' etch rates it's 27 kJ/mol (30%) off for Si, Ge and their compounds, and 44 (54%) too low for metals' oxides. It orders only 24 of 35 clear pairs of films rightly, and wrongly makes nitride faster than silica in dilute HF, and Ge slower than Si in H₂O₂."], "members": [{"member": "SiH₃–OH", "ωB97M-V": 82.6, "PBE0-D3(BJ)": 80.3, "r²SCAN-D4": 76.8, "LC-ωPBE-D3(BJ)": 87.5, "CCSD(T)": 82.6, "ωB97M-V in C-PCM": 86.2}, {"member": "SiH₂(GeH₃)–OH", "ωB97M-V": 82.8, "PBE0-D3(BJ)": 82.0, "r²SCAN-D4": 78.5, "LC-ωPBE-D3(BJ)": 87.2, "CCSD(T)": 84.7, "ωB97M-V in C-PCM": 90.3}, {"member": "SiH(GeH₃)₂–OH", "ωB97M-V": 88.6, "PBE0-D3(BJ)": 90.3, "r²SCAN-D4": 82.9, "LC-ωPBE-D3(BJ)": 96.1, "ωB97M-V in C-PCM": 85.2}, {"member": "Si(GeH₃)₃–OH", "ωB97M-V": 85.8, "PBE0-D3(BJ)": 88.2, "r²SCAN-D4": 78.5, "LC-ωPBE-D3(BJ)": 93.7, "ωB97M-V in C-PCM": 81.1}], "agreement": {"margin": 4.0, "all methods": {"on_each_member's_sign": {"agree": 4, "disagree": 0}, "on_each_pair's_order": {"agree": 0, "disagree": 3, "too_close_to_tell": 3}}, "PBE0-D3(BJ) against ωB97M-V": {"on_each_member's_sign": {"agree": 4, "disagree": 0}, "on_each_pair's_order": {"agree": 2, "disagree": 0, "too_close_to_tell": 4}, "mean_difference": 0.25, "mean_absolute_difference_as_percent_of_the_mean_size": 2.1, "mean_absolute_difference_in_changes_between_members_as_percent_of_their_mean_size": null}, "r²SCAN-D4 against ωB97M-V": {"on_each_member's_sign": {"agree": 4, "disagree": 0}, "on_each_pair's_order": {"agree": 2, "disagree": 0, "too_close_to_tell": 4}, "mean_difference": -5.77, "mean_absolute_difference_as_percent_of_the_mean_size": 6.8, "mean_absolute_difference_in_changes_between_members_as_percent_of_their_mean_size": null}, "LC-ωPBE-D3(BJ) against ωB97M-V": {"on_each_member's_sign": {"agree": 4, "disagree": 0}, "on_each_pair's_order": {"agree": 2, "disagree": 0, "too_close_to_tell": 4}, "mean_difference": 6.18, "mean_absolute_difference_as_percent_of_the_mean_size": 7.3, "mean_absolute_difference_in_changes_between_members_as_percent_of_their_mean_size": null}, "ωB97M-V in C-PCM against ωB97M-V": {"on_each_member's_sign": {"agree": 4, "disagree": 0}, "on_each_pair's_order": {"agree": 0, "disagree": 1, "too_close_to_tell": 5}, "mean_difference": 0.75, "mean_absolute_difference_as_percent_of_the_mean_size": 5.7, "mean_absolute_difference_in_changes_between_members_as_percent_of_their_mean_size": null}, "CCSD(T) against ωB97M-V": {"on_each_member's_sign": {"agree": 2, "disagree": 0}, "on_each_pair's_order": {"agree": 0, "disagree": 0, "too_close_to_tell": 1}, "mean_difference": 0.95, "mean_absolute_difference_as_percent_of_the_mean_size": 1.1, "mean_absolute_difference_in_changes_between_members_as_percent_of_their_mean_size": null}}}]}